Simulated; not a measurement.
{"title": "Diffusion of Cd through HfC, as an interstitial", "series": ["Cd in conducting carbides, between the sites", "Guests in HfC, between the sites"], "method": "Plane-wave PAW DFT in our DFT code, in a neutral periodic cell of the ideal crystal, of fixed size, at 0 K, with no zero-point energy or spin–orbit coupling. The learned potential PET-OMat-S 1.0 proposed starting structures, and gives none of the values. r²SCAN relaxed them with quicker settings: a 2×2×2 k-mesh, a smearing of 0.2 eV, coarser grids, larger cores for a host's late metals, and plane waves that fade out around 390 eV. r²SCAN's energies are single points at those structures, on a 5×5×5 mesh (interpolated from a coarser one) with that cutoff at 390 eV and a search for lower electronic and magnetic states, and are extrapolated from a smearing of 0.1 eV to none. PBEsol, RPBE and optB86b-vdW gave single points on the coarse mesh, with spin only where r²SCAN has moments and with those structures stretched to each one's own lattice, and take r²SCAN's correction for the mesh.", "search": "The potential found 11 forms and tried 58 paths between them. r²SCAN then made 15 relaxations, screened the saddles that could matter by single points, and made 2 climbing-image elastic bands, from bent starts. No saddle's vibrations were calculated. The search lets the guest push out a host atom that stays near, but adds no other defect to the ideal crystal. This is diffusion through the perfect lattice, while in a real film grain boundaries are often much faster.", "definitions": "The migration barrier is the highest saddle of the lowest path found on which the guest can travel without end, over the defect's lowest form. The highest saddle over the guest's own element is the solution energy plus the barrier. The guest comes from hexagonal close-packed Cd. The host's formation energy takes its carbon from diamond. A relaxation volume is by how much the defect would swell a free crystal, and directions are on the conventional cell's three axes.", "known_errors": "Interstitials' barriers in compounds haven't been checked against measurements. In tests, a final mesh 1.6 times as dense moved 9 barriers by 0.01 eV on average (0.4% of their size, and 0.03 eV at most), and 21 vacancies' formation energies by 0.03 eV on average (1.4% of their size, and 0.13 eV at most). Cells of twice the size moved 14 barriers by 0.09 eV on average (3.0% of their size, and 0.39 eV at most), and 12 vacancies' formation energies by 0.07 eV on average (2.3% of their size, and 0.29 eV at most). VASP in our DFT code's place moved 7 barriers by 0.01 eV on average (0.3% of their size, and 0.02 eV at most), and 4 vacancies' formation energies by 0.01 eV on average (0.3% of their size, and 0.02 eV at most). The search can miss a lower path or form. Of 53 routes that a test searched again, twice as hard and with other potentials, 4 ended with a saddle or a resting form over 0.1 eV lower, and 2 with one that much higher, by up to 23% of the barrier. ", "host": {"name": "HfC", "structure": "rock salt", "space_group": "Fm-3m (225)", "r²SCAN lattice constants, Å": [4.641, 4.641, 4.641], "r²SCAN bulk modulus, GPa": 245, "supercell": "128 sites, at least 13.13 Å from their images", "formation energy, eV per atom": {"r²SCAN": -1.14, "PBEsol": -1.0, "RPBE": -0.97, "optB86b-vdW": -1.05}, "r²SCAN mean Bader charges, e": {"Hf": 2.07, "C": -2.07}, "r²SCAN chemical potentials, in eV from the pure elements'": {"Hf-rich (where C vacancies cost nothing)": {"Hf": -0.84, "C": -1.44}, "C-rich": {"Hf": -2.28, "C": 0.0}}}, "values": {"migration barrier, eV": {"r²SCAN": 2.73, "PBEsol": 3.25, "RPBE": 2.91, "optB86b-vdW": 2.96}, "solution energy, eV": {"r²SCAN": 9.39, "PBEsol": 8.91, "RPBE": 9.04, "optB86b-vdW": 9.14}, "highest saddle over the guest's own element, eV": {"r²SCAN": 12.12, "PBEsol": 12.16, "RPBE": 11.95, "optB86b-vdW": 12.1}, "directions": "That barrier is for travel in all three dimensions.", "with the guest never resting on a host atom's site": {"lowest such form over the lowest of all, eV": {"r²SCAN": 1.38, "PBEsol": 1.97, "RPBE": 1.66, "optB86b-vdW": 1.7}, "migration barrier from that form, eV": {"r²SCAN": 1.35, "PBEsol": 1.29, "RPBE": 1.24, "optB86b-vdW": 1.26}}, "agreement": "r²SCAN, PBEsol, RPBE and optB86b-vdW put the migration barrier from 2.73 to 3.25 eV, a spread of 19% of r²SCAN's value."}, "rates": {"about": "Each is log₁₀ of a rate in s⁻¹, as ν exp(−E/kT) with that functional's energy. ν is 3.3 THz, the frequency in a sine-shaped well of the limiting hop's r²SCAN height, length and mass. That leaves out the entropy and the number of equivalent hops, which can add two or more decades, and an error of 0.1 eV is 0.75 decades at 400 °C.", "one interstitial's passages over the highest saddle": {"100 °C": {"r²SCAN": -24.3, "PBEsol": -31.4, "RPBE": -26.7, "optB86b-vdW": -27.4}, "400 °C": {"r²SCAN": -7.9, "PBEsol": -11.9, "RPBE": -9.2, "optB86b-vdW": -9.6}, "800 °C": {"r²SCAN": -0.3, "PBEsol": -2.8, "RPBE": -1.1, "optB86b-vdW": -1.4}}}, "the lowest form, in r²SCAN": {"form": "The guest is on a site of C, 0.14 Å from its centre. Empty or shared site: C (3.1 Å from the guest). An atom of C (2.5 Å from the guest) lies off the sites, 1.27 Å from an atom of C. An atom of C (3.5 Å from the guest) lies off the sites, 1.27 Å from an atom of C.", "guest's nearest atoms' distances, Å": {"C": [2.47, 3.21], "Hf": [2.58, 2.6, 2.6, 2.61, 2.64, 2.66]}, "guest's Bader charge, e": -0.43, "guest's Bader volume, Å³": 17.7, "guest's moment, μB": 0.0, "relaxation volume, Å³": 28.0, "atoms around the guest (x y z from it, Å)": "C 0.00 1.97 1.50; Hf 0.00 -0.18 2.58; Hf -2.59 -0.11 -0.11; Hf 2.59 -0.11 -0.11; Hf 0.00 2.57 -0.44; Hf 0.00 -2.64 -0.10; Hf 0.00 -0.10 -2.66; C 2.31 -0.09 2.23; C -2.31 -0.09 2.23; C 2.33 2.23 -0.14; C -2.33 2.23 -0.13; C 0.00 -2.42 2.25; C -2.32 -2.41 -0.09; C -2.32 -0.10 -2.42; C 2.33 -2.42 -0.09; C 2.33 -0.10 -2.42; C 0.00 2.21 -2.56; C 0.00 -2.41 -2.40"}, "the highest saddle, in r²SCAN": {"on a hop in which": "the guest moves 2.32 Å", "guest's nearest atoms' distances, Å": {"C": [1.99, 1.99], "Hf": [2.3, 2.3]}, "guest's Bader charge, e": 0.28, "guest's Bader volume, Å³": 12.8, "guest's moment, μB": 0.0, "relaxation volume, Å³": 28.6, "atoms around the guest (x y z from it, Å)": "C -1.41 0.00 1.41; C 1.41 0.00 -1.41; Hf 1.63 0.00 1.63; Hf -1.63 0.00 -1.63; C 1.21 2.26 1.20; C -1.20 -2.26 -1.21; C -1.21 2.26 -1.21; C 1.21 -2.26 1.21; Hf -1.20 -2.29 1.20; Hf -1.20 2.29 1.20; Hf 1.20 -2.29 -1.20; Hf 1.20 2.29 -1.20"}, "path": {"about": "Energies here are r²SCAN's with the quicker settings, over form A, which is the lowest with the final ones. These hops can be repeated without end, and each round advances the guest by 2.32 Å along [0 1 0] on average.", "forms": {"A": {"energy, eV": 0.0, "form": "The guest is on a site of C, 0.14 Å from its centre. Empty or shared site: C (3.1 Å from the guest). An atom of C (2.5 Å from the guest) lies off the sites, 1.27 Å from an atom of C. An atom of C (3.5 Å from the guest) lies off the sites, 1.27 Å from an atom of C."}, "B": {"energy, eV": 1.26, "form": "The guest lies off the sites, 2.0 Å from the nearest."}}, "hops": [{"from": "B", "to": "B", "in which": "the guest moves 2.32 Å", "top, eV": 2.6}]}, "run_times": ["r²SCAN relaxation of the perfect supercell, in our DFT code (128 atoms): 133 s on 16 vCPUs (AMD EPYC).", "r²SCAN single points at the full cutoff, on the fine mesh with a search for lower electronic states, and on the coarse mesh, in our DFT code (128 atoms): 695 s on 32 vCPUs (AMD EPYC).", "single points in PBEsol, RPBE, optB86b-vdW, in our DFT code (128 atoms): 339 s on 8 vCPUs (AMD EPYC).", "relaxations of a reference crystal or molecule in each functional, in our DFT code, 8 runs (2 to 8 atoms): 4 to 20 s each on 8 vCPUs (AMD EPYC, AMD EPYC 9755, Intel Xeon 6975P-C).", "a search for forms and paths with the learned potential PET-OMat-S 1.0, which only proposes structures (129 atoms): 699 s on 8 vCPUs (Intel Xeon).", "a stretch of the search for the lowest path, which is many r²SCAN relaxations and elastic bands, in our DFT code (129 atoms): 145 s on one H100.", "r²SCAN single points at the full cutoff, on the fine mesh with a search for lower electronic states, and on the coarse mesh, in our DFT code, 4 runs (129 atoms): 35 to 40 s each on one H100.", "single points in PBEsol, RPBE, optB86b-vdW, in our DFT code (129 atoms): 26 s on one H100."]}